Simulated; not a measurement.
{"material": "Fm-3m Ca(111) on C2/m ZnV₂O₆(201)", "family": "metals on semiconductors and insulators", "design": {"substrate": "ZnV2O6", "film": "Ca", "fit": 1}, "method": "One abrupt interface between two stoichiometric slabs in vacuum, at 0 K, with the film strained to the substrate. Indices are on the axes of each space group's standard setting. Each crystal was relaxed beforehand in r²SCAN+rVV10 in VASP. The learned potential PET-MAD ranked its faces and endings, and with D3 chose the arrangement, and but for magnetic metals and some other magnets set the film's thinning and inner displacements and each slab's far face, which DFT holds as they are. r²SCAN+rVV10 in our DFT code (PAW, 480 eV, dipole correction) relaxed up to 6 Å on each side of the interface, and the same atoms of each slab alone, for up to three pairs of endings. The values are those of the pair with the highest work of separation less the cost of its two cuts, which is the potential's less what the bare slabs gain in DFT. Band edges are those of the unstrained bulk crystals in HSE06, plus any spin–orbit shift from r²SCAN in VASP, lined up by the atoms' potentials in each slab's middle, and followed to the interface along any field there.", "check_against_measurements": {"summary": "The barriers were compared with published measurements on 249 pairs, whatever face was measured and with a pair's two barriers related by its measured gap, and were 0.45 eV off for electrons and 0.53 for holes (root mean square), with the largest misses on wide gaps. Their differences between two substrates under one metal beat predicting none, though for electrons only narrowly without the gaps of over 5 eV, but those between two metals on one substrate didn't: they were 0.44 eV off against 0.38, though 70% of those measured at 0.2 eV or more had the right sign. The works were compared with those of 62 pairs, mostly from liquid drops on ceramics or glass and then raised by 28% (the median by which the solid metals' calculated surface energies exceed their liquids' measured surface tensions), and were 0.76 J/m² too high on average, most of all on nitrides, SiC and diamond, and their differences were worse than predicting none (1.04 against 0.54 J/m²). The dipole is unchecked. Where two metals' barriers were calculated to differ by 0.65 eV or more, the measured difference was typically a third of that, so a ranking of metals is the calculation's, and may not hold in real contacts. The 25 electron barriers that were calculated at 0.6 eV or less, with 1.5 eV or more for holes, were 0.5 eV too low on average. About a fifth of the library was added after this comparison: most of its magnets, ordered alloys and semimetals, every crystal of over 24 atoms, and those with Pr, Nd or a noble gas. Eleven electron barriers with those metals, seven of them Cr's, were then 0.77 eV off, or 0.43 without Cr on BN, which was 2.2 eV too low. Three more were stopped unfinished.", "properties": {"electron barrier": {"bar": "missed, with an error in a change of substrate of 0.63 eV, against a bar of 0.40 and 1.31 for predicting no change", "least_change_taken_as_resolved": "0.65 eV"}, "hole barrier": {"bar": "missed, with an error in a change of substrate of 0.80 eV, against a bar of 0.40 and 1.71 for predicting no change", "least_change_taken_as_resolved": "0.8 eV"}}, "failed": {"a barrier's change between two metals on one substrate": "an error of 0.44 eV, against a bar of 0.40 and 0.38 for predicting no change", "work of separation": "an error in a change of 1.04 J/m², against a bar of 0.45 and 0.54 for predicting no change"}}, "known_limit": "Against measurements of liquid metals on crystals with a gap, this method's works of separation did worse than predicting no change. They are those of ideal, clean faces, and can be many times the measured ones, above all on diamond, SiC and nitrides. Our DFT code often warns that a k-mesh, which is shifted off Γ, lacks the crystal's symmetry. For 107 bulk crystals with that warning, the HSE06 gaps were within 0.1 eV of VASP's. Its effect on the slabs is untested.", "warnings": ["Nothing tests how far the two crystals would react in time, or whether this interface could be grown. Other faces, endings or oxygen contents can give very different values."], "caution": "Some of these results are doubtful; see the notes after them.", "substrate": {"formula": "ZnV2O6", "space_group": "C2/m", "lattice_lengths_A": [9.21, 3.495, 6.505], "face": "(201)", "cells_in_the_ending": 1, "outer_planes_before_relaxing": "O, O at 1.0 Å, ZnV₂O at 1.7 Å, O at 1.9 Å", "on_the_relaxed_bare_face": "each element's outermost atom lies at a depth of 0.0 Å for O, 1.5 Å for V and 2.1 Å for Zn", "hse06_gap_eV": 3.58, "r2scan_rvv10_gap_without_spin_orbit_coupling_eV": 2.41, "spin_orbit_coupling_included": true, "bare_ionisation_energy_eV": 9.24, "bare_electron_affinity_eV": 5.65}, "film": {"formula": "Ca", "space_group": "Fm-3m", "lattice_lengths_A": [5.555, 5.555, 5.555], "face": "(111)", "cells_in_the_ending": 1, "outer_planes_before_relaxing": "Ca, Ca at 3.2 Å", "note": "The lattice lengths are the unstrained crystal's, and the bare levels the strained film's.", "bare_work_function_eV": 3.02}, "fit": "7 cells of Ca(111) on 3 of ZnV₂O₆(201), with [12-3] along [010], in 97.7 Å² and 217 atoms; the film is strained by +3.5% and +0.9% in the plane and −0.6% along its normal", "values": {"electron_barrier_eV": 0.4, "hole_barrier_eV": 3.19, "work_of_separation_J_per_m2": 3.94, "shortest_distance_across_A": 2.11, "interface_dipole_eV": -3.03}, "standard_errors": {"electron_barrier_eV": 0.2, "hole_barrier_eV": 0.2, "interface_dipole_eV": 0.2}, "definitions": {"electron_barrier_eV": "The substrate's conduction edge less the Fermi level.", "hole_barrier_eV": "The Fermi level less the substrate's valence edge.", "work_of_separation_J_per_m2": "The energy to part the interface into two relaxed slabs, with the film still strained.", "shortest_distance_across_A": "The shortest distance between an atom of the substrate and one of the film.", "interface_dipole_eV": "How far joining raises the film's levels against the substrate's, from where a common vacuum level puts them.", "standard_errors": "Rough allowances for tied endings, a field in a slab, charge in r²SCAN's bands or a semimetal's gap on the k-mesh. They aren't statistical, and leave out the method's own error."}, "search": ["the learned potential PET-MAD, with D3's dispersion, relaxed 32 placings, and has a work of separation of 3.96 J/m² for this one", "ZnV₂O₆ ends, before relaxing and in one cell of its face, in O, O at 1.0 Å, ZnV₂O at 1.7 Å, O at 1.9 Å"], "other_endings": [], "bonding": "shortest distance across 2.11 Å (Ca–O, the film's atom first); contacts within 1.17 times their covalent radii and 0.7 Å of both atoms' shortest: Ca–O 33.8 per nm² at 2.11–2.64 Å", "structure": {"cell_A": [[-10.486, 0.0, 0.0], [-5.243, -9.317, 0.0], [0.0, 0.0, 44.8]], "symbols": "O O O V Zn V O O O O O O V Zn V O O O O O O V Zn V O O O O O O V Zn V O O O O O O V Zn V O O O O O O V Zn V O O O O O O V Zn V O O O O O O V Zn V O O O O O O V Zn V O O O O O O V Zn V O O O O O O V Zn V O O O O O O V Zn V O O O O O O V Zn V O O O O O O V Zn V O O O O O O V Zn V O O O O O O V Zn V O O O O O O V Zn V O O O O O O V Zn V O O O O O O V Zn V O O O O O O V Zn V O O O O O O V Zn V O O O Ca Ca Ca Ca Ca Ca Ca Ca Ca Ca Ca Ca Ca Ca Ca Ca Ca Ca Ca Ca Ca Ca Ca Ca Ca Ca Ca Ca", "substrate_atoms": 189, "positions_from_the_learned_potential_A": [[-10.49, -3.85, 6.82], [-10.48, -8.57, 8.11], [-10.48, -1.28, 8.37], [-10.49, -3.48, 8.34], [-10.48, -6.87, 8.97], [-1.74, -0.8, 8.77], [-1.75, -2.87, 8.65], [-10.49, -5.0, 9.19], [-12.23, -7.27, 9.99], [-1.74, -0.56, 10.42], [-10.49, -2.84, 11.01], [-12.23, -4.88, 11.48], [-12.23, -6.97, 11.65], [-10.48, -1.01, 11.67], [-10.49, -4.33, 11.73], [-10.49, -6.48, 11.84], [-12.23, -8.49, 12.36], [-1.75, -1.49, 12.92], [-10.49, -4.05, 13.37], [-12.23, -6.37, 13.93], [-10.49, -8.41, 14.46], [-1.75, -1.19, 14.56], [-12.23, -4.53, 14.63], [-12.23, -7.88, 14.69], [-10.49, -0.66, 14.79], [-1.75, -2.7, 15.32], [-10.49, -5.02, 15.88], [-12.23, -7.57, 16.34], [-1.75, -0.57, 16.9], [-10.49, -2.61, 17.42], [-10.49, -4.71, 17.52], [-10.49, -8.06, 17.59], [-1.75, -2.09, 17.65], [-12.23, -4.19, 17.75], [-10.49, -6.22, 18.28], [-12.23, -8.54, 18.84], [-1.75, -1.78, 19.3], [-10.49, -4.1, 19.86], [-12.23, -6.14, 20.39], [-12.23, -8.24, 20.48], [-10.49, -2.27, 20.55], [-10.49, -5.61, 20.62], [-10.49, -7.71, 20.71], [-10.49, -0.43, 21.24], [-1.75, -2.75, 21.8], [-10.5, -5.28, 22.28], [-12.19, -7.6, 22.88], [-1.8, -0.33, 23.55], [-1.78, -2.3, 23.38], [-12.07, -5.69, 23.54], [-12.18, -9.13, 23.49], [-10.5, -1.92, 23.76], [-12.17, -3.84, 24.42], [-10.4, -6.34, 24.77], [-12.01, -8.91, 25.34], [-1.97, -1.59, 26.78], [-10.51, -3.53, 26.63], [-10.3, -7.17, 26.22], [-5.22, -0.66, 26.13], [-12.26, -3.24, 26.11], [-11.75, -6.36, 27.14], [-10.32, -8.65, 27.55], [-12.07, -3.32, 29.17], [-6.99, -3.85, 6.82], [-6.99, -8.57, 8.11], [-6.99, -1.28, 8.37], [-6.99, -3.48, 8.34], [-6.99, -6.87, 8.97], [-8.74, -0.8, 8.77], [-8.74, -2.87, 8.65], [-6.99, -5.0, 9.19], [-8.74, -7.27, 9.99], [-8.73, -0.56, 10.42], [-6.99, -2.84, 11.01], [-8.74, -4.88, 11.48], [-8.74, -6.97, 11.65], [-6.98, -1.01, 11.67], [-6.99, -4.33, 11.73], [-6.99, -6.48, 11.84], [-8.74, -8.49, 12.36], [-8.74, -1.49, 12.92], [-6.99, -4.05, 13.37], [-8.74, -6.37, 13.93], [-6.99, -8.41, 14.46], [-8.74, -1.19, 14.56], [-8.74, -4.53, 14.63], [-8.74, -7.88, 14.69], [-6.99, -0.66, 14.79], [-8.74, -2.7, 15.32], [-6.99, -5.02, 15.88], [-8.74, -7.57, 16.34], [-8.74, -0.57, 16.9], [-6.99, -2.61, 17.42], [-6.99, -4.71, 17.52], [-6.99, -8.06, 17.59], [-8.74, -2.09, 17.65], [-8.74, -4.19, 17.75], [-6.99, -6.22, 18.28], [-8.74, -8.54, 18.84], [-8.74, -1.78, 19.3], [-6.99, -4.1, 19.86], [-8.74, -6.14, 20.39], [-8.74, -8.24, 20.48], [-6.99, -2.27, 20.55], [-6.99, -5.61, 20.62], [-6.99, -7.71, 20.71], [-6.99, -0.43, 21.24], [-8.74, -2.75, 21.8], [-7.02, -5.31, 22.29], [-8.78, -7.59, 22.82], [-8.69, -0.34, 23.52], [-8.73, -2.3, 23.39], [-8.8, -5.7, 23.47], [-8.79, -9.12, 23.44], [-6.96, -2.04, 23.93], [-8.82, -3.91, 24.34], [-7.25, -6.41, 24.83], [-8.98, -8.77, 25.31], [-8.6, -1.62, 26.93], [-7.3, -4.13, 26.59], [-7.05, -6.04, 26.41], [-7.07, -9.04, 25.98], [-8.82, -3.15, 26.0], [-8.98, -6.26, 27.16], [-6.76, -7.68, 27.45], [-9.08, -3.11, 29.56], [-3.5, -3.85, 6.82], [-13.98, -8.57, 8.11], [-3.49, -1.28, 8.37], [-3.5, -3.48, 8.34], [-13.98, -6.87, 8.97], [-5.24, -0.8, 8.77], [-5.24, -2.87, 8.65], [-3.5, -5.0, 9.19], [-5.24, -7.27, 9.99], [-5.24, -0.56, 10.42], [-3.5, -2.84, 11.01], [-5.24, -4.88, 11.48], [-5.24, -6.97, 11.65], [-3.49, -1.01, 11.67], [-3.5, -4.33, 11.73], [-13.98, -6.48, 11.84], [-5.24, -8.49, 12.36], [-5.24, -1.49, 12.92], [-3.5, -4.05, 13.37], [-5.24, -6.37, 13.93], [-13.98, -8.41, 14.46], [-5.24, -1.19, 14.56], [-5.24, -4.53, 14.63], [-5.24, -7.88, 14.69], [-3.5, -0.66, 14.79], [-5.24, -2.7, 15.32], [-3.5, -5.02, 15.88], [-5.24, -7.57, 16.34], [-5.24, -0.57, 16.9], [-3.5, -2.61, 17.42], [-3.5, -4.71, 17.52], [-13.98, -8.06, 17.59], [-5.24, -2.09, 17.65], [-5.24, -4.19, 17.75], [-13.98, -6.22, 18.28], [-5.24, -8.54, 18.84], [-5.24, -1.78, 19.3], [-3.5, -4.1, 19.86], [-5.24, -6.14, 20.39], [-5.24, -8.24, 20.48], [-3.5, -2.27, 20.55], [-3.5, -5.61, 20.62], [-13.98, -7.71, 20.71], [-3.5, -0.43, 21.24], [-5.24, -2.75, 21.8], [-3.48, -5.29, 22.29], [-5.23, -7.6, 22.9], [-5.24, -0.43, 23.31], [-5.24, -2.39, 23.4], [-5.26, -5.7, 23.19], [-5.24, -9.16, 23.53], [-3.52, -2.03, 23.95], [-5.26, -4.08, 24.35], [-13.51, -6.36, 24.89], [-5.22, -8.96, 25.33], [-5.33, -2.4, 26.96], [-3.28, -4.17, 26.66], [-13.56, -6.11, 26.49], [-13.89, -9.11, 26.06], [-5.42, -4.09, 26.1], [-5.13, -5.79, 26.68], [-14.0, -7.68, 27.49], [-5.41, -4.42, 29.4], [-6.46, -2.4, 37.98], [-4.92, -6.86, 34.89], [-5.55, -4.59, 31.59], [-8.55, -8.04, 28.63], [-10.96, -7.72, 37.98], [-4.17, -2.87, 34.89], [-4.95, -0.62, 31.78], [-7.06, -2.94, 28.57], [-2.72, -1.07, 37.98], [-11.66, -5.53, 34.89], [-12.19, -3.36, 31.36], [-5.15, -6.7, 28.74], [-7.21, -6.39, 37.98], [-10.91, -1.54, 34.89], [-6.39, -8.72, 31.86], [-3.72, -2.99, 28.58], [-14.7, -9.05, 37.98], [-7.91, -4.2, 34.89], [-8.73, -2.1, 31.45], [-10.43, -4.84, 28.5], [-3.47, -5.06, 37.98], [-7.16, -0.21, 34.89], [-13.16, -7.33, 31.97], [-10.58, -1.76, 28.34], [-10.21, -3.73, 37.98], [-8.66, -8.19, 34.89], [-9.37, -6.11, 31.91], [-12.16, -8.19, 28.57]], "relaxed_positions_A": [[-10.49, -3.85, 6.82], [-10.48, -8.57, 8.11], [-10.48, -1.28, 8.37], [-10.49, -3.48, 8.34], [-10.48, -6.87, 8.97], [-1.74, -0.8, 8.77], [-1.75, -2.87, 8.65], [-10.49, -5.0, 9.19], [-12.23, -7.27, 9.99], [-1.74, -0.56, 10.42], [-10.49, -2.84, 11.01], [-12.23, -4.88, 11.48], [-12.23, -6.97, 11.65], [-10.48, -1.01, 11.67], [-10.49, -4.33, 11.73], [-10.49, -6.48, 11.84], [-12.23, -8.49, 12.36], [-1.75, -1.49, 12.92], [-10.49, -4.05, 13.37], [-12.23, -6.37, 13.93], [-10.49, -8.41, 14.46], [-1.75, -1.19, 14.56], [-12.23, -4.53, 14.63], [-12.23, -7.88, 14.69], [-10.49, -0.66, 14.79], [-1.75, -2.7, 15.32], [-10.49, -5.02, 15.88], [-12.23, -7.57, 16.34], [-1.75, -0.57, 16.9], [-10.49, -2.61, 17.42], [-10.49, -4.71, 17.52], [-10.49, -8.06, 17.59], [-1.75, -2.09, 17.65], [-12.23, -4.19, 17.75], [-10.49, -6.22, 18.28], [-12.23, -8.54, 18.84], [-1.75, -1.78, 19.3], [-10.49, -4.1, 19.86], [-12.23, -6.14, 20.39], [-12.23, -8.24, 20.48], [-10.49, -2.27, 20.55], [-10.49, -5.61, 20.62], [-10.49, -7.71, 20.71], [-10.49, -0.43, 21.24], [-1.75, -2.75, 21.8], [-10.48, -5.28, 22.26], [-12.19, -7.61, 22.82], [-1.8, -0.32, 23.56], [-1.76, -2.3, 23.42], [-12.05, -5.76, 23.52], [-12.18, -9.12, 23.48], [-10.48, -1.92, 23.78], [-12.1, -3.94, 24.3], [-10.4, -6.42, 24.67], [-12.02, -8.9, 25.32], [-2.02, -1.59, 26.81], [-10.56, -3.47, 26.61], [-10.25, -7.11, 26.2], [-5.19, -0.63, 26.09], [-12.26, -3.19, 25.94], [-11.74, -6.33, 27.0], [-10.29, -8.58, 27.51], [-12.05, -3.34, 29.28], [-6.99, -3.85, 6.82], [-6.99, -8.57, 8.11], [-6.99, -1.28, 8.37], [-6.99, -3.48, 8.34], [-6.99, -6.87, 8.97], [-8.74, -0.8, 8.77], [-8.74, -2.87, 8.65], [-6.99, -5.0, 9.19], [-8.74, -7.27, 9.99], [-8.73, -0.56, 10.42], [-6.99, -2.84, 11.01], [-8.74, -4.88, 11.48], [-8.74, -6.97, 11.65], [-6.98, -1.01, 11.67], [-6.99, -4.33, 11.73], [-6.99, -6.48, 11.84], [-8.74, -8.49, 12.36], [-8.74, -1.49, 12.92], [-6.99, -4.05, 13.37], [-8.74, -6.37, 13.93], [-6.99, -8.41, 14.46], [-8.74, -1.19, 14.56], [-8.74, -4.53, 14.63], [-8.74, -7.88, 14.69], [-6.99, -0.66, 14.79], [-8.74, -2.7, 15.32], [-6.99, -5.02, 15.88], [-8.74, -7.57, 16.34], [-8.74, -0.57, 16.9], [-6.99, -2.61, 17.42], [-6.99, -4.71, 17.52], [-6.99, -8.06, 17.59], [-8.74, -2.09, 17.65], [-8.74, -4.19, 17.75], [-6.99, -6.22, 18.28], [-8.74, -8.54, 18.84], [-8.74, -1.78, 19.3], [-6.99, -4.1, 19.86], [-8.74, -6.14, 20.39], [-8.74, -8.24, 20.48], [-6.99, -2.27, 20.55], [-6.99, -5.61, 20.62], [-6.99, -7.71, 20.71], [-6.99, -0.43, 21.24], [-8.74, -2.75, 21.8], [-7.0, -5.3, 22.29], [-8.74, -7.6, 22.78], [-8.67, -0.35, 23.55], [-8.69, -2.32, 23.42], [-8.78, -5.74, 23.46], [-8.78, -9.11, 23.43], [-6.96, -2.13, 23.94], [-8.87, -3.96, 24.31], [-7.14, -6.4, 24.78], [-8.96, -8.73, 25.29], [-8.59, -1.62, 26.86], [-7.31, -4.1, 26.51], [-7.02, -6.01, 26.36], [-7.06, -9.07, 26.0], [-8.86, -3.16, 25.93], [-8.95, -6.19, 27.1], [-6.78, -7.62, 27.43], [-9.08, -3.1, 29.51], [-3.5, -3.85, 6.82], [-13.98, -8.57, 8.11], [-3.49, -1.28, 8.37], [-3.5, -3.48, 8.34], [-13.98, -6.87, 8.97], [-5.24, -0.8, 8.77], [-5.24, -2.87, 8.65], [-3.5, -5.0, 9.19], [-5.24, -7.27, 9.99], [-5.24, -0.56, 10.42], [-3.5, -2.84, 11.01], [-5.24, -4.88, 11.48], [-5.24, -6.97, 11.65], [-3.49, -1.01, 11.67], [-3.5, -4.33, 11.73], [-13.98, -6.48, 11.84], [-5.24, -8.49, 12.36], [-5.24, -1.49, 12.92], [-3.5, -4.05, 13.37], [-5.24, -6.37, 13.93], [-13.98, -8.41, 14.46], [-5.24, -1.19, 14.56], [-5.24, -4.53, 14.63], [-5.24, -7.88, 14.69], [-3.5, -0.66, 14.79], [-5.24, -2.7, 15.32], [-3.5, -5.02, 15.88], [-5.24, -7.57, 16.34], [-5.24, -0.57, 16.9], [-3.5, -2.61, 17.42], [-3.5, -4.71, 17.52], [-13.98, -8.06, 17.59], [-5.24, -2.09, 17.65], [-5.24, -4.19, 17.75], [-13.98, -6.22, 18.28], [-5.24, -8.54, 18.84], [-5.24, -1.78, 19.3], [-3.5, -4.1, 19.86], [-5.24, -6.14, 20.39], [-5.24, -8.24, 20.48], [-3.5, -2.27, 20.55], [-3.5, -5.61, 20.62], [-13.98, -7.71, 20.71], [-3.5, -0.43, 21.24], [-5.24, -2.75, 21.8], [-3.51, -5.3, 22.27], [-5.22, -7.63, 22.84], [-5.24, -0.48, 23.36], [-5.23, -2.43, 23.41], [-5.25, -5.76, 23.26], [-5.24, -9.19, 23.46], [-3.51, -2.07, 23.98], [-5.24, -4.09, 24.35], [-13.57, -6.39, 24.82], [-5.23, -8.95, 25.29], [-5.31, -2.36, 26.9], [-3.29, -4.15, 26.55], [-13.55, -6.08, 26.41], [-13.92, -9.11, 26.01], [-5.38, -4.07, 26.1], [-5.1, -5.77, 26.66], [-13.97, -7.63, 27.45], [-5.37, -4.33, 29.27], [-6.48, -2.46, 38.05], [-4.93, -6.92, 34.96], [-5.55, -4.57, 31.39], [-8.52, -8.03, 28.66], [-10.97, -7.78, 38.05], [-4.18, -2.93, 34.96], [-4.9, -0.61, 31.83], [-7.07, -2.89, 28.47], [-2.73, -1.13, 38.05], [-11.67, -5.59, 34.96], [-12.22, -3.4, 31.39], [-5.13, -6.73, 28.71], [-7.23, -6.45, 38.05], [-10.92, -1.6, 34.96], [-6.35, -8.71, 31.92], [-3.61, -2.9, 28.47], [-14.72, -9.11, 38.05], [-7.92, -4.26, 34.96], [-8.72, -2.14, 31.41], [-10.48, -4.8, 28.47], [-3.48, -5.12, 38.05], [-7.18, -0.27, 34.96], [-13.11, -7.4, 31.99], [-10.6, -1.76, 28.29], [-10.22, -3.79, 38.05], [-8.67, -8.25, 34.96], [-9.33, -6.12, 31.94], [-12.16, -8.18, 28.52]], "largest_force_eV_per_A": 0.055}, "notes_on_the_results": {"warnings": ["The Fermi level has reached r²SCAN's own conduction band, whose carriers hold it back, so the barriers are less sure. The edges are read just behind the relaxed atoms.", "The joined cell has rearranged, moving an atom of O in ZnV₂O₆ by 1.7 Å and an atom of Ca in Ca by 2.3 Å, and another search could end elsewhere.", "The crystals have begun to react or mix, and the values include that. These atoms have lost at least half of their shortest bonds to their own crystal, and are bonded to the other: 3 O of ZnV₂O₆ (from V to Ca)."]}, "run_times": ["structure search with the learned potential PET-MAD and D3 (217 atoms): 628 s on 16 vCPUs (Intel Xeon).", "r²SCAN+rVV10 potentials and edges of a bulk crystal in our DFT code (9 atoms): 8 s on 16 vCPUs (AMD EPYC).", "HSE06 band edges of a bulk crystal in our DFT code (9 atoms): 9 s on 16 vCPUs (AMD EPYC).", "r²SCAN+rVV10 relaxation of a slab in our DFT code, 2 runs (189 to 217 atoms): 161 to 1,045 s each on 16 vCPUs (Intel Xeon).", "r²SCAN+rVV10 single point of a slab in our DFT code (217 atoms): 396 s on 60 vCPUs (AMD EPYC).", "r²SCAN+rVV10 single point of a slab in our DFT code (189 atoms): 380 s on 16 vCPUs (Intel Xeon).", "r²SCAN+rVV10 relaxation of a slab in our DFT code (28 atoms): 75 s on 16 vCPUs (Intel Xeon).", "r²SCAN+rVV10 single point of a slab in our DFT code (28 atoms): 93 s on 16 vCPUs (Intel Xeon)."]}